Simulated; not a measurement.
{"formula": "YPoBr", "space_group": "Pmmn", "property": "band gap", "method": {"name": "HSE06, without phonons or spin–orbit coupling, but for the values that name the coupling", "program": "dft", "known_error": "We have no test against measurement on compounds of Po or At, and in our tests on 56 of Tl, Pb or Bi, HSE06 without spin–orbit coupling missed the measured gap by 0.5 eV on average, and was usually too wide."}, "notes": ["The change that spin–orbit coupling makes to the gap is from HSE06 made self-consistent with it.", "In our tests on 16 gaps under 4 eV, HSE06 with the coupling was 0.2 eV narrower than measured on average, and it can be 1 eV narrower in an ionic crystal.", "Coordinates of k are in the reciprocal axes of the conventional cell.", "The remaining notes are on the crystal's structure and ground state.", "Nearly all the compounds of Po from which the hull is built are copies of like elements' compounds, so a missing competing phase is likelier than usual."], "values": {"band_gap_eV": 1.44, "gap_type": "indirect", "valence_top_at": "zone-boundary point k = (0, 0, 0.5)", "conduction_bottom_at": "zone-boundary point k = (0.5, 0, 0)", "least_direct_gap_eV": 1.72, "least_direct_gap_at": "Γ", "band_gap_with_spin_orbit_eV": 0.99, "least_direct_gap_with_spin_orbit_eV": 1.24}, "structure": {"origin_choice": 2, "cell": {"a": 4.243, "b": 6.234, "c": 8.184}, "sites": [["Y", "2a", 0.25, 0.25, 0.1449], ["Po", "2b", 0.25, 0.75, 0.1416], ["Br", "2b", 0.25, 0.75, 0.6285]], "relaxed_in": "r²SCAN+rVV10", "starting_structure": "a guess, made by putting other elements into another crystal's structure, with its cell estimated from like compounds, by learned potentials and a fit to DFT's volumes"}, "ground_state": {"method": "r²SCAN+rVV10", "program": "dft", "energy_above_hull_meV_per_atom": 28, "band_gap_eV": 1.12, "band_gap_with_spin_orbit_eV": 0.72, "magnetic_order": "none"}, "run_times": {"this_property": ["HSE06 single point with band energies, 2 runs (6 atoms, bands at 2 k-points): 14 s (16 k-points) and 19 s (108 k-points) on 16 vCPUs.", "HSE06+SOC single point with band energies (6 atoms, 16 k-points, bands at 2 k-points): 1.7 min on 16 vCPUs (AMD EPYC).", "Together these used 37 vCPU-minutes."]}}